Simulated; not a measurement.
{"material": "Fm-3m Pd(111) on I-42d AgInSe₂(101)", "family": "metals on semiconductors and insulators", "design": {"substrate": "AgInSe2", "film": "Pd", "fit": 1}, "method": "One abrupt interface between two stoichiometric slabs in vacuum, at 0 K, with the film strained to the substrate. Indices are on the axes of each space group's standard setting. Each crystal was relaxed beforehand in r²SCAN+rVV10 in VASP. The learned potential PET-MAD ranked its faces and endings, and with D3 chose the arrangement, and but for magnetic metals and some other magnets set the film's thinning and inner displacements and each slab's far face, which DFT holds as they are. r²SCAN+rVV10 in our DFT code (PAW, 480 eV, dipole correction) relaxed up to 6 Å on each side of the interface, and the same atoms of each slab alone, for up to three pairs of endings. The values are those of the pair with the highest work of separation less the cost of its two cuts, which is the potential's less what the bare slabs gain in DFT. Band edges are those of the unstrained bulk crystals in HSE06, plus any spin–orbit shift from r²SCAN in VASP, lined up by the atoms' potentials in each slab's middle, and followed to the interface along any field there.", "check_against_measurements": {"summary": "The barriers were compared with published measurements on 249 pairs, whatever face was measured and with a pair's two barriers related by its measured gap, and were 0.45 eV off for electrons and 0.53 for holes (root mean square), with the largest misses on wide gaps. Their differences between two substrates under one metal beat predicting none, though for electrons only narrowly without the gaps of over 5 eV, but those between two metals on one substrate didn't: they were 0.44 eV off against 0.38, though 70% of those measured at 0.2 eV or more had the right sign. The works were compared with those of 62 pairs, mostly from liquid drops on ceramics or glass and then raised by 28% (the median by which the solid metals' calculated surface energies exceed their liquids' measured surface tensions), and were 0.76 J/m² too high on average, most of all on nitrides, SiC and diamond, and their differences were worse than predicting none (1.04 against 0.54 J/m²). The dipole is unchecked. Where two metals' barriers were calculated to differ by 0.65 eV or more, the measured difference was typically a third of that, so a ranking of metals is the calculation's, and may not hold in real contacts. The 25 electron barriers that were calculated at 0.6 eV or less, with 1.5 eV or more for holes, were 0.5 eV too low on average. About a fifth of the library was added after this comparison: most of its magnets, ordered alloys and semimetals, every crystal of over 24 atoms, and those with Pr, Nd or a noble gas. Eleven electron barriers with those metals, seven of them Cr's, were then 0.77 eV off, or 0.43 without Cr on BN, which was 2.2 eV too low. Three more were stopped unfinished.", "properties": {"electron barrier": {"bar": "missed, with an error in a change of substrate of 0.63 eV, against a bar of 0.40 and 1.31 for predicting no change", "least_change_taken_as_resolved": "0.65 eV"}, "hole barrier": {"bar": "missed, with an error in a change of substrate of 0.80 eV, against a bar of 0.40 and 1.71 for predicting no change", "least_change_taken_as_resolved": "0.8 eV"}}, "failed": {"a barrier's change between two metals on one substrate": "an error of 0.44 eV, against a bar of 0.40 and 0.38 for predicting no change", "work of separation": "an error in a change of 1.04 J/m², against a bar of 0.45 and 0.54 for predicting no change"}}, "warnings": ["Nothing tests whether the two crystals would react, or whether this interface could be grown. Other faces, endings or oxygen contents can give very different values."], "caution": "Some of these results are doubtful; see the notes after them.", "substrate": {"formula": "AgInSe2", "space_group": "I-42d", "lattice_lengths_A": [6.128, 6.128, 11.779], "face": "(101)", "cells_in_the_ending": 1, "outer_planes_before_relaxing": "Se, In at 0.7 Å, Se at 1.3 Å, In at 2.0 Å", "hse06_gap_eV": 0.88, "r2scan_rvv10_gap_without_spin_orbit_coupling_eV": 0.36, "spin_orbit_coupling_included": true, "bare_ionisation_energy_eV": 5.94, "bare_electron_affinity_eV": 5.05}, "film": {"formula": "Pd", "space_group": "Fm-3m", "lattice_lengths_A": [3.897, 3.897, 3.897], "face": "(111)", "cells_in_the_ending": 1, "outer_planes_before_relaxing": "Pd, Pd at 2.3 Å", "note": "The lattice lengths are the unstrained crystal's, and the bare levels the strained film's.", "bare_work_function_eV": 5.29}, "fit": "12 cells of Pd(111) on 2 of AgInSe₂(101), with [2-31] along [11-1], in 81.4 Å² and 152 atoms; the film is strained by +2.9% and +0.2% in the plane and −1.3% along its normal", "values": {"electron_barrier_eV": 0.02, "hole_barrier_eV": 0.86, "work_of_separation_J_per_m2": 1.96, "shortest_distance_across_A": 2.36, "interface_dipole_eV": 0.21}, "standard_errors": {"electron_barrier_eV": 0.2, "hole_barrier_eV": 0.2, "interface_dipole_eV": 0.2}, "definitions": {"electron_barrier_eV": "The substrate's conduction edge less the Fermi level.", "hole_barrier_eV": "The Fermi level less the substrate's valence edge.", "work_of_separation_J_per_m2": "The energy to part the interface into two relaxed slabs, with the film still strained.", "shortest_distance_across_A": "The shortest distance between an atom of the substrate and one of the film.", "interface_dipole_eV": "How far joining raises the film's levels against the substrate's, from where a common vacuum level puts them.", "standard_errors": "Rough allowances for tied endings, a field in a slab, charge in r²SCAN's bands or a semimetal's gap on the k-mesh. They aren't statistical, and leave out the method's own error."}, "search": ["the learned potential PET-MAD, with D3's dispersion, relaxed 32 placings of 2 pairs of endings, and has a work of separation of 1.98 J/m² for this one", "AgInSe₂ ends, before relaxing and in one cell of its face, in Se, In at 0.7 Å, Se at 1.3 Å, In at 2.0 Å"], "other_endings": ["in the same DFT with AgInSe₂ ending in Ag, Se at 0.7 Å, Ag at 1.4 Å, Se at 2.1 Å, which ranks 0.29 J/m² behind: electron barrier 0.05 eV, hole barrier 0.83 eV, dipole +0.27 eV and work of separation 1.68 J/m² (its joined cell's furthest atom, of Ag, moved 2.09 Å; less sure, for charge in r²SCAN's own bands, a rearranged joined cell and a rearranged bare slab)"], "bonding": "shortest distance across 2.36 Å (Pd–Se, the film's atom first); contacts within 1.17 times their covalent radii and 0.7 Å of both atoms' shortest: Pd–Se 11.1 per nm² at 2.36–2.59 Å, Pd–In 14.7 per nm² at 2.57–2.98 Å", "structure": {"cell_A": [[-3.064, 6.639, 0.0], [-9.192, -6.639, 0.0], [0.0, 0.0, 51.2]], "symbols": "Ag Se Ag Se In Se In Se Ag Se Ag Se In Se In Se Ag Se Ag Se In Se In Se Ag Se Ag Se In Se In Se Ag Se Ag Se In Se In Se Ag Se Ag Se In Se In Se Ag Se Ag Se In Se In Se Ag Se Ag Se In Se In Se Ag Se Ag Se In Se In Se Ag Se Ag Se In Se In Se Pd Pd Pd Pd Pd Pd Pd Pd Pd Pd Pd Pd Pd Pd Pd Pd Pd Pd Pd Pd Pd Pd Pd Pd Pd Pd Pd Pd Pd Pd Pd Pd Pd Pd Pd Pd Pd Pd Pd Pd Pd Pd Pd Pd Pd Pd Pd Pd Pd Pd Pd Pd Pd Pd Pd Pd Pd Pd Pd Pd Pd Pd Pd Pd Pd Pd Pd Pd Pd Pd Pd Pd", "substrate_atoms": 80, "positions_from_the_learned_potential_A": [[-3.19, 6.38, 7.37], [-1.97, 1.22, 6.66], [-9.51, -4.09, 8.09], [-10.56, -1.58, 8.43], [-2.97, 0.57, 8.93], [-4.49, 2.54, 9.76], [-3.04, 4.62, 10.4], [-7.66, -0.05, 11.04], [-9.19, -4.67, 11.75], [-10.76, -2.66, 12.43], [-9.19, -0.65, 13.11], [-4.6, 1.38, 13.82], [-3.06, 3.38, 14.47], [-7.63, -1.25, 15.15], [-9.19, -5.87, 15.83], [-1.53, 2.76, 16.48], [-9.19, -1.85, 17.18], [-4.63, 0.17, 17.86], [-3.06, 2.18, 18.54], [-7.66, -2.43, 19.25], [-3.06, 6.21, 19.9], [-1.5, 1.58, 20.58], [-9.19, -3.04, 21.26], [-10.72, -1.05, 21.91], [-3.06, 0.98, 22.62], [-4.63, 3.0, 23.3], [-3.06, 5.01, 23.98], [-1.53, 0.4, 24.69], [-9.19, -4.24, 25.34], [-10.69, -2.23, 26.02], [-9.19, -0.22, 26.7], [-4.6, 1.78, 27.35], [-3.16, 4.1, 28.1], [-8.23, -1.19, 28.97], [-9.31, -6.27, 28.68], [-1.67, 2.52, 29.63], [-10.05, -2.52, 31.41], [-5.04, 0.38, 31.21], [-2.18, 0.47, 31.23], [-7.25, -3.36, 31.7], [-6.25, -0.26, 7.37], [-8.1, 1.22, 6.66], [-6.44, 2.54, 8.09], [-4.43, -1.58, 8.43], [-9.09, 0.57, 8.93], [-7.56, -4.1, 9.76], [-6.11, -2.02, 10.4], [-1.54, -0.05, 11.04], [-6.13, 1.96, 11.75], [-4.63, -2.66, 12.43], [-3.06, -0.65, 13.11], [-7.66, -5.26, 13.82], [-6.13, -3.26, 14.47], [-4.56, 5.39, 15.15], [-6.13, 0.77, 15.83], [-7.66, 2.76, 16.48], [-3.06, -1.85, 17.18], [-10.76, 0.17, 17.86], [-9.19, 2.18, 18.54], [-4.6, 4.21, 19.25], [-6.13, -0.43, 19.9], [-7.63, 1.58, 20.58], [-6.13, 3.59, 21.26], [-4.6, -1.05, 21.91], [-9.19, 0.98, 22.62], [-7.69, -3.64, 23.3], [-6.13, -1.63, 23.98], [-7.66, 0.4, 24.69], [-6.13, 2.4, 25.34], [-4.56, -2.23, 26.02], [-3.06, -0.22, 26.7], [-7.66, -4.86, 27.35], [-6.23, -2.63, 28.07], [-2.18, -1.2, 28.98], [-6.16, 0.24, 28.58], [-7.61, 2.54, 29.48], [-4.72, -2.22, 31.22], [-11.03, -0.07, 31.04], [-8.37, 0.66, 31.17], [-4.93, 3.71, 31.81], [-9.44, -2.38, 44.54], [-10.13, -3.85, 42.32], [-1.62, 1.32, 40.12], [-9.47, -2.32, 37.95], [-10.18, -3.77, 35.8], [-2.07, 4.2, 33.69], [-7.14, -0.72, 44.54], [-7.83, -2.19, 42.32], [-8.52, -3.66, 40.12], [-7.17, -0.66, 37.9], [-7.88, -2.1, 35.73], [-8.88, -0.84, 33.38], [-6.89, -3.49, 44.54], [-7.58, -4.95, 42.32], [-11.33, 0.22, 40.12], [-6.92, -3.43, 37.93], [-7.62, -4.89, 35.72], [-8.71, -3.57, 33.57], [-9.7, 0.38, 44.54], [-10.38, -1.08, 42.32], [-11.07, -2.55, 40.12], [-9.7, 0.45, 37.92], [-10.4, -0.98, 35.75], [-11.38, 0.31, 33.41], [-4.84, 0.94, 44.54], [-5.53, -0.53, 42.32], [-6.22, -2.0, 40.12], [-4.89, 0.97, 37.93], [-5.58, -0.47, 35.64], [-6.54, 0.8, 33.22], [-4.59, -1.83, 44.54], [-5.28, -3.29, 42.32], [-9.03, 1.88, 40.12], [-4.63, -1.78, 37.91], [-5.32, -3.22, 35.68], [-6.33, -1.9, 33.44], [-7.4, 2.04, 44.54], [-8.09, 0.58, 42.32], [-8.77, -0.89, 40.12], [-7.45, 2.09, 37.91], [-8.1, 0.66, 35.59], [-9.11, 1.95, 33.44], [-2.55, 2.6, 44.54], [-3.23, 1.13, 42.32], [-3.92, -0.34, 40.12], [-2.6, 2.63, 37.96], [-3.28, 1.16, 35.75], [-4.17, 2.41, 33.61], [-2.29, -0.17, 44.54], [-2.98, -1.64, 42.32], [-6.73, 3.54, 40.12], [-2.31, -0.14, 37.93], [-3.04, -1.56, 35.68], [-3.95, -0.3, 33.38], [-5.1, 3.7, 44.54], [-5.79, 2.24, 42.32], [-6.48, 0.77, 40.12], [-5.17, 3.74, 37.95], [-5.87, 2.26, 35.72], [-6.76, 3.53, 33.46], [-9.19, -5.15, 44.54], [-0.68, 0.02, 42.32], [-4.43, 5.2, 40.12], [-9.21, -5.11, 37.94], [-0.7, 0.07, 35.7], [-1.66, 1.48, 33.56], [-2.8, 5.36, 44.54], [-3.49, 3.9, 42.32], [-4.18, 2.43, 40.12], [-2.83, 5.41, 37.93], [-3.62, 3.96, 35.8], [-4.46, 5.41, 33.38]], "relaxed_positions_A": [[-3.19, 6.38, 7.37], [-1.97, 1.22, 6.66], [-9.51, -4.09, 8.09], [-10.56, -1.58, 8.43], [-2.97, 0.57, 8.93], [-4.49, 2.54, 9.76], [-3.04, 4.62, 10.4], [-7.66, -0.05, 11.04], [-9.19, -4.67, 11.75], [-10.76, -2.66, 12.43], [-9.19, -0.65, 13.11], [-4.6, 1.38, 13.82], [-3.06, 3.38, 14.47], [-7.63, -1.25, 15.15], [-9.19, -5.87, 15.83], [-1.53, 2.76, 16.48], [-9.19, -1.85, 17.18], [-4.63, 0.17, 17.86], [-3.06, 2.18, 18.54], [-7.66, -2.43, 19.25], [-3.06, 6.21, 19.9], [-1.5, 1.58, 20.58], [-9.19, -3.04, 21.26], [-10.72, -1.05, 21.91], [-3.06, 0.98, 22.62], [-4.63, 3.0, 23.3], [-3.06, 5.01, 23.98], [-1.53, 0.4, 24.69], [-9.19, -4.24, 25.34], [-10.69, -2.23, 26.02], [-9.19, -0.22, 26.7], [-4.6, 1.78, 27.35], [-3.15, 4.1, 28.11], [-8.22, -1.2, 28.95], [-9.31, -6.28, 28.65], [-1.65, 2.52, 29.62], [-10.06, -2.5, 31.43], [-5.02, 0.42, 31.2], [-2.19, 0.49, 31.25], [-7.25, -3.34, 31.74], [-6.25, -0.26, 7.37], [-8.1, 1.22, 6.66], [-6.44, 2.54, 8.09], [-4.43, -1.58, 8.43], [-9.09, 0.57, 8.93], [-7.56, -4.1, 9.76], [-6.11, -2.02, 10.4], [-1.54, -0.05, 11.04], [-6.13, 1.96, 11.75], [-4.63, -2.66, 12.43], [-3.06, -0.65, 13.11], [-7.66, -5.26, 13.82], [-6.13, -3.26, 14.47], [-4.56, 5.39, 15.15], [-6.13, 0.77, 15.83], [-7.66, 2.76, 16.48], [-3.06, -1.85, 17.18], [-10.76, 0.17, 17.86], [-9.19, 2.18, 18.54], [-4.6, 4.21, 19.25], [-6.13, -0.43, 19.9], [-7.63, 1.58, 20.58], [-6.13, 3.59, 21.26], [-4.6, -1.05, 21.91], [-9.19, 0.98, 22.62], [-7.69, -3.64, 23.3], [-6.13, -1.63, 23.98], [-7.66, 0.4, 24.69], [-6.13, 2.4, 25.34], [-4.56, -2.23, 26.02], [-3.06, -0.22, 26.7], [-7.66, -4.86, 27.35], [-6.23, -2.62, 28.05], [-2.17, -1.19, 28.96], [-6.16, 0.23, 28.57], [-7.63, 2.55, 29.5], [-4.71, -2.19, 31.25], [-11.06, -0.05, 31.01], [-8.39, 0.67, 31.2], [-4.95, 3.76, 31.85], [-9.47, -2.36, 44.58], [-10.16, -3.83, 42.36], [-1.66, 1.34, 40.16], [-9.47, -2.33, 37.99], [-10.18, -3.8, 35.83], [-2.04, 4.17, 33.71], [-7.17, -0.7, 44.58], [-7.86, -2.17, 42.36], [-8.55, -3.64, 40.16], [-7.18, -0.65, 37.93], [-7.88, -2.12, 35.77], [-8.88, -0.86, 33.42], [-6.92, -3.47, 44.58], [-7.61, -4.93, 42.36], [-11.36, 0.24, 40.16], [-6.92, -3.43, 37.97], [-7.62, -4.9, 35.76], [-8.72, -3.6, 33.6], [-9.73, 0.4, 44.58], [-10.41, -1.06, 42.36], [-11.1, -2.53, 40.16], [-9.71, 0.44, 37.95], [-10.39, -1.0, 35.77], [-11.37, 0.29, 33.43], [-4.88, 0.96, 44.58], [-5.56, -0.51, 42.36], [-6.25, -1.98, 40.16], [-4.9, 0.97, 37.96], [-5.58, -0.49, 35.68], [-6.56, 0.77, 33.26], [-4.62, -1.81, 44.58], [-5.31, -3.27, 42.36], [-9.06, 1.9, 40.16], [-4.64, -1.77, 37.95], [-5.31, -3.24, 35.72], [-6.32, -1.9, 33.49], [-7.43, 2.06, 44.58], [-8.12, 0.6, 42.36], [-8.8, -0.87, 40.16], [-7.45, 2.09, 37.94], [-8.1, 0.65, 35.63], [-9.12, 1.93, 33.48], [-2.58, 2.62, 44.58], [-3.27, 1.15, 42.36], [-3.95, -0.32, 40.16], [-2.6, 2.64, 37.99], [-3.28, 1.17, 35.78], [-4.17, 2.4, 33.61], [-2.32, -0.15, 44.58], [-3.01, -1.61, 42.36], [-6.76, 3.56, 40.16], [-2.32, -0.13, 37.96], [-3.04, -1.57, 35.73], [-3.94, -0.3, 33.43], [-5.13, 3.72, 44.58], [-5.82, 2.26, 42.36], [-6.51, 0.79, 40.16], [-5.18, 3.75, 37.98], [-5.86, 2.25, 35.75], [-6.78, 3.52, 33.51], [-9.22, -5.13, 44.58], [-0.71, 0.04, 42.36], [-4.46, 5.22, 40.16], [-9.22, -5.12, 37.98], [-0.69, 0.06, 35.73], [-1.66, 1.44, 33.6], [-2.83, 5.38, 44.58], [-3.52, 3.92, 42.36], [-4.21, 2.45, 40.16], [-2.83, 5.41, 37.97], [-3.6, 3.94, 35.83], [-4.43, 5.38, 33.48]], "largest_force_eV_per_A": 0.016}, "notes_on_the_results": {"known_limit": "The crystals have begun to react or mix, which the values include, where atoms have lost at least half of their shortest bonds to their own crystal and are bonded to the other: 1 Se of AgInSe₂ (from In to Pd). Against measurements of liquid metals on crystals with a gap, this method's works of separation did worse than predicting no change. They are those of ideal, clean faces, and can be many times the measured ones, above all on diamond, SiC and nitrides. Our DFT code often warns that a k-mesh, which is shifted off Γ, lacks the crystal's symmetry. For 107 bulk crystals with that warning, the HSE06 gaps were within 0.1 eV of VASP's. Its effect on the slabs is untested.", "warnings": ["The Fermi level has reached r²SCAN's own conduction band, whose carriers hold it back, so the barriers are less sure. The edges are read just behind the relaxed atoms.", "The joined cell has rearranged, moving an atom of In in AgInSe₂ by 2.5 Å, and another search could end elsewhere."]}, "run_times": ["structure search with the learned potential PET-MAD and D3 (152 atoms): 283 s on 16 vCPUs (AMD EPYC).", "r²SCAN+rVV10 potentials and edges of a bulk crystal in our DFT code (8 atoms): 7 s on 16 vCPUs (AMD EPYC).", "HSE06 band edges of a bulk crystal in our DFT code (8 atoms): 14 s on 16 vCPUs (AMD EPYC).", "r²SCAN+rVV10 relaxation of a slab in our DFT code, 5 runs (72 to 152 atoms): 42 to 722 s each on 16 vCPUs (AMD EPYC, Intel Xeon).", "r²SCAN+rVV10 single point of a slab in our DFT code, 2 runs (152 atoms): 301 to 406 s each on 60 vCPUs (AMD EPYC).", "r²SCAN+rVV10 single point of a slab in our DFT code, 3 runs (72 to 80 atoms): 197 to 443 s each on 16 vCPUs (AMD EPYC, Intel Xeon)."]}